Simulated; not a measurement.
{"property": "segregation of a dopant, solute or vacancy to a planar fault", "host": "ZnSe", "host_structure": "zinc-blende", "fault": "intrinsic stacking fault on (1 1 1)", "guest": "P on a site of Se, at a charge of −1", "series": ["Guests on sites of Se at the intrinsic stacking fault on (1 1 1) in zinc-blende ZnSe"], "definition": "A segregation energy is that of the cell with the guest at a site, less that with it at the reference, 12.7 Å from the fault's middle. A negative one means that the fault binds the guest. The cell has a uniform background of opposite charge, and no free carriers. The record is for this charge alone, which needn't be the stable one. The fault is polar: in r²SCAN an electron's potential energy steps by +0.013 eV across it, as the height rises towards the cation face. So a negative guest lies 0.013 eV higher anywhere above the fault, until free carriers screen the step. Its energies are shifted to count from the crystal on the other side, with the repeated cell's own field taken out. Every method takes r²SCAN's step, so they agree more than they otherwise would.", "method": "r²SCAN, with plane waves and PAW, in a fixed periodic cell of 192 sites, in which the faults lie 26 Å apart and the guest 13.9 Å from its images. The learned potential PET-MAD, which knows no charge, relaxed 20 starts, with the guest or its neighbours pushed off each site. r²SCAN relaxed every atom, from each ideal site, shaken and without symmetry. The plane waves faded out smoothly about a cutoff of 450 eV, with Gaussian smearing of 0.01 eV, and energies are taken to zero width. The k-mesh was 2×2×1, shifted off Γ. The DFT code's search for lower electronic states ran on each final structure, and included magnetic ones. HSE06 and PBEsol repeated the main sites as single points on r²SCAN's structures, at 300 and 300 eV. The structures were scaled by 0.994 for PBEsol, which brings the pure host to that functional's own volume. There is no spin–orbit coupling, and no vibration or temperature. Neighbours are listed out to 2.99 Å, or to 1.22 times the nearest one's distance if that is more.", "known_errors": "No segregation energy has been checked against a measurement. Wider or longer cells moved ten guests' energies by 0.003 eV (3%) on average, and at most by 0.019. A search with about three times the starts, and harder shakes, changed one of 32 cases drawn at random by over 0.01 eV: an interstitial H, by 0.08. None of those guests had a lone pair.", "segregation_energy_on_the_site_nearest_the_fault's_middle_eV": {"r2SCAN": 0.029, "HSE06": 0.024, "PBEsol": 0.029}, "agreement": "The methods agree on the sign. They span 0.005, or 18% of their mean size.", "lowest_site_near_the_fault": {"height_ang": -3.69, "segregation_energy_eV": {"r2SCAN": 0.006, "HSE06": 0.003, "PBEsol": 0.007}}, "sites": [{"height_ang": -0.41, "segregation_energy_eV": {"r2SCAN": 0.029, "HSE06": 0.024, "PBEsol": 0.029}, "r2SCAN": {"without_the_guest": {"stacking": "hexagonal", "neighbours_ang": "4 Zn at 2.457", "bader_charge_e": -0.84}, "neighbours_ang": "4 Zn at 2.287", "move_off_the_site_ang": 0.01, "bader_charge_e": -0.91, "gap_on_a_mesh_that_misses_the_band_edges_eV": 2.31}}, {"height_ang": 2.87, "segregation_energy_eV": {"r2SCAN": 0.028, "HSE06": 0.026, "PBEsol": 0.027}, "r2SCAN": {"without_the_guest": {"stacking": "hexagonal", "neighbours_ang": "4 Zn at 2.455", "bader_charge_e": -0.84}, "neighbours_ang": "3 Zn at 2.284, 1 Zn at 2.289", "move_off_the_site_ang": 0.0, "bader_charge_e": -0.9, "gap_on_a_mesh_that_misses_the_band_edges_eV": 2.31}}, {"height_ang": -3.69, "segregation_energy_eV": {"r2SCAN": 0.006, "HSE06": 0.003, "PBEsol": 0.007}, "r2SCAN": {"without_the_guest": {"stacking": "cubic", "neighbours_ang": "4 Zn at 2.455", "bader_charge_e": -0.84}, "neighbours_ang": "4 Zn at 2.284", "move_off_the_site_ang": 0.0, "bader_charge_e": -0.9, "gap_on_a_mesh_that_misses_the_band_edges_eV": 2.34}}, {"height_ang": -10.24, "segregation_energy_eV": {"r2SCAN": 0.0}, "r2SCAN": {"without_the_guest": {"stacking": "cubic", "neighbours_ang": "4 Zn at 2.454", "bader_charge_e": -0.84}, "neighbours_ang": "4 Zn at 2.284", "move_off_the_site_ang": 0.0, "bader_charge_e": -0.9, "gap_on_a_mesh_that_misses_the_band_edges_eV": 2.38}}, {"height_ang": 12.69, "role": "the reference", "stands_at_eV": 0.013, "r2SCAN": {"without_the_guest": {"stacking": "cubic", "neighbours_ang": "4 Zn at 2.454", "bader_charge_e": -0.84}, "neighbours_ang": "4 Zn at 2.284", "move_off_the_site_ang": 0.0, "bader_charge_e": -0.9, "gap_on_a_mesh_that_misses_the_band_edges_eV": 2.38}}], "clean_fault_r2SCAN": {"energy_mJ_per_m2": 18.9, "expansion_along_the_normal_ang": 0.024, "volume_for_each_site_ang3": 22.77}, "perfect_crystal_r2SCAN": {"space_group": "F-43m (216)", "unstrained_cell_to_which_the_indices_refer": {"a_ang": 5.667, "b_ang": 5.667, "c_ang": 5.667, "alpha": 90.0, "beta": 90.0, "gamma": 90.0}, "bulk_modulus_at_fixed_shape_and_sites_GPa": 65, "unstrained_gap_eV": 1.88}, "structures_r2SCAN": {"about": "The atoms are those nearest the guest, in Å from it, with z along the fault's normal.", "cell_ang": [[12.021, -6.94, 0.0], [0.0, 13.88, 0.0], [0.0, 0.0, 26.197]], "at_a_height_of_-0.41_ang": ["P 0.000 0.000 0.000", "Zn 1.865 1.079 0.764", "Zn 0.000 -2.155 0.763", "Zn -1.866 1.077 0.765", "Zn -0.001 0.002 -2.289", "Se 3.998 0.015 0.004", "Se -1.987 -3.470 0.004", "Se 1.987 -3.470 0.004", "Se -3.999 0.015 0.004", "Se -2.012 3.456 0.005", "Se 2.012 3.457 0.004", "Se 0.000 -2.314 3.268", "Se 2.005 1.158 3.269", "Se -2.005 1.158 3.269", "Se 1.989 1.148 -3.289", "Se 0.000 -2.296 -3.288", "Se -1.990 1.149 -3.289", "Zn 0.000 0.001 4.075"], "at_the_reference": ["P 0.000 0.000 0.000", "Zn -1.866 -1.078 0.756", "Zn -0.001 -0.001 -2.284", "Zn 0.000 2.156 0.754", "Zn 1.867 -1.077 0.754", "Se 0.000 2.320 3.255", "Se 2.010 -1.160 3.255", "Se -2.010 -1.161 3.255", "Se 1.990 1.149 -3.272", "Se -3.998 -0.012 0.007", "Se 1.990 3.469 0.007", "Se 3.999 -0.012 0.007", "Se 0.000 -2.298 -3.273", "Se -2.010 -3.457 0.007", "Se 2.010 -3.457 0.008", "Se -1.990 1.149 -3.273", "Se -1.989 3.469 0.007"]}, "run_times": ["r²SCAN relaxation of the perfect crystal, in the DFT code (2 atoms): 9 s on 8 vCPUs (AMD EPYC).", "r²SCAN relaxation of a fault, with single points of it and of the perfect crystal, in the DFT code, 2 runs (16 to 28 atoms): 96 to 167 s each on 16 vCPUs (AMD EPYC).", "a search of a guest's sites and forms on the learned potential PET-MAD (192 atoms): 70 s on 16 vCPUs (Intel Xeon).", "r²SCAN runs of the wide cell without a guest, in the DFT code, 2 runs (192 atoms): 64 to 373 s each on 16 vCPUs (AMD EPYC, Intel Xeon).", "r²SCAN relaxation and single point of a guest at one site, in the DFT code, 5 runs (192 atoms): 700 to 1,610 s each on 16 vCPUs (AMD EPYC, Intel Xeon).", "HSE06 single points on r²SCAN's structures, in the DFT code (192 atoms): 99 s on one H100.", "PBEsol search for the perfect crystal's volume, in the DFT code (2 atoms): 4 s on 8 vCPUs (AMD EPYC).", "PBEsol single points on r²SCAN's structures, in the DFT code, 4 runs (192 atoms): 229 to 442 s each on 16 vCPUs (AMD EPYC, AMD EPYC 9755, Intel Xeon Platinum 8488C)."]}